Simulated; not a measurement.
{"material": "amorphous Si₇₉Ta₁₆Sc₅ oxide", "family": "silicate, aluminate and oxynitride glasses", "design": {"Al": 0, "Mg": 0, "Sr": 0, "La": 0, "Y": 0, "Sc": 5, "Ta": 16, "Ti": 0, "nitrogen": 0}, "nominal_atomic_percent": {"Si": 25.86, "Ta": 5.24, "Sc": 1.64, "O": 67.27}, "method": "One small cell of this glass, which a learned potential quenched from the melt. r²SCAN in the DFT code relaxed the atoms without spin, in a cell whose volume the potential had set, and HSE06 was run on the result. A gap lies between a cell's highest filled and lowest empty levels at Γ, so tail and defect states count. The formation energy is from the elements' crystals and O₂ and N₂ molecules, with no correction. The quench is many orders of magnitude faster than any real melt's, and the glass has no hydrogen or pores, so a deposited film may be denser or lighter. This composition may crystallise or unmix when it is really melted.", "check_against_measurements": "None of these values has been checked against measurements.", "atoms_in_the_cell": {"O": 56, "Sc": 1, "Si": 21, "Ta": 5}, "shows_crystalline_order": false, "formation_energy_ev_per_atom": -2.92, "r2scan_gap_ev": 3.912, "hse06_gap_ev": 5.077, "relaxation": {"converged": true, "steps": 9, "energy_change_ev": -0.187, "largest_force_left_ev_per_angstrom": 0.046}, "structure_from_the_learned_potential": {"cubic_cell_side_angstrom": 10.825, "positions_angstrom": {"O": [[8.014, 7.52, 1.706], [3.569, 2.688, 0.266], [7.699, 4.23, 9.064], [5.682, 8.641, 8.895], [0.45, 0.738, 6.496], [5.947, 6.767, 2.666], [9.388, 5.157, 0.964], [6.886, 4.773, 0.849], [1.034, 10.152, 0.517], [0.093, 4.034, 9.907], [0.944, 4.027, 7.138], [6.37, 8.75, 6.398], [3.46, 0.892, 2.084], [4.453, 7.056, 10.495], [7.149, 8.671, 3.93], [5.355, 3.849, 9.795], [10.313, 9.154, 9.612], [3.538, 9.504, 10.561], [5.873, 9.301, 1.679], [3.83, 7.744, 3.879], [7.443, 0.078, 5.119], [3.17, 3.603, 5.75], [9.605, 2.413, 7.782], [6.464, 6.323, 7.727], [2.725, 5.873, 7.2], [5.006, 10.172, 4.566], [7.907, 0.951, 2.522], [1.383, 2.627, 1.503], [9.869, 0.459, 4.264], [3.409, 3.269, 3.043], [7.427, 2.302, 0.123], [10.3, 9.161, 5.933], [7.05, 4.175, 6.357], [7.272, 4.633, 3.637], [4.492, 5.276, 4.292], [2.328, 8.264, 5.994], [9.585, 2.663, 1.565], [0.853, 5.222, 2.151], [0.585, 7.447, 7.792], [1.303, 6.398, 4.475], [0.456, 7.886, 2.818], [3.56, 6.003, 1.925], [2.684, 9.134, 2.257], [3.12, 8.121, 8.426], [0.295, 0.814, 9.236], [9.08, 5.43, 7.432], [3.185, 3.506, 8.408], [8.191, 2.476, 4.694], [1.964, 7.501, 0.362], [9.53, 5.915, 3.487], [9.242, 10.593, 7.781], [1.376, 10.086, 4.404], [5.525, 2.929, 4.655], [9.333, 0.362, 0.32], [2.841, 5.043, 10.432], [8.229, 8.032, 8.072]], "Sc": [[4.391, 10.182, 2.702]], "Si": [[0.242, 6.313, 3.227], [0.083, 10.533, 5.256], [8.343, 0.974, 4.117], [8.513, 1.534, 1.11], [7.467, 5.054, 7.632], [2.244, 9.1, 0.699], [4.225, 8.38, 9.566], [6.628, 7.957, 7.764], [4.11, 3.708, 4.421], [7.015, 3.578, 4.832], [10.625, 10.552, 10.381], [10.326, 0.946, 7.807], [3.744, 3.764, 9.921], [3.171, 6.392, 0.422], [6.747, 8.219, 2.435], [2.576, 4.268, 7.097], [4.441, 6.432, 3.199], [6.432, 9.639, 5.04], [6.844, 3.762, 10.426], [2.171, 7.401, 7.329], [2.974, 2.361, 1.751]], "Ta": [[1.952, 8.261, 4.081], [0.066, 3.919, 1.018], [8.038, 5.66, 2.181], [10.241, 4.111, 8.161], [9.908, 8.728, 7.798]]}}, "structure_relaxed_by_dft": {"cubic_cell_side_angstrom": 10.825, "positions_angstrom": {"O": [[7.97, 7.516, 1.628], [3.714, 2.709, 0.274], [7.784, 4.249, 9.073], [5.646, 8.678, 8.829], [0.481, 0.738, 6.529], [5.96, 6.77, 2.706], [9.309, 5.121, 1.012], [6.834, 4.769, 0.848], [1.03, 10.115, 0.531], [0.043, 4.163, 9.913], [0.942, 4.047, 7.188], [6.331, 8.688, 6.32], [3.412, 0.914, 2.058], [4.519, 7.103, 10.506], [7.213, 8.68, 3.874], [5.431, 3.831, 9.695], [10.303, 9.156, 9.612], [3.515, 9.507, 10.545], [5.841, 9.303, 1.666], [3.798, 7.698, 3.911], [7.46, 0.038, 5.139], [3.133, 3.592, 5.745], [9.639, 2.405, 7.824], [6.46, 6.325, 7.737], [2.733, 5.852, 7.207], [5.041, 10.162, 4.477], [7.912, 0.957, 2.552], [1.449, 2.733, 1.346], [9.879, 0.499, 4.308], [3.378, 3.278, 3.037], [7.497, 2.317, 0.137], [10.31, 9.181, 5.974], [7.005, 4.166, 6.384], [7.258, 4.617, 3.668], [4.498, 5.25, 4.297], [2.284, 8.237, 6.005], [9.649, 2.622, 1.629], [0.763, 5.191, 2.234], [0.563, 7.427, 7.811], [1.177, 6.446, 4.544], [0.516, 7.876, 2.766], [3.594, 5.986, 1.91], [2.713, 9.104, 2.251], [3.105, 8.07, 8.442], [0.302, 0.809, 9.274], [9.078, 5.409, 7.379], [3.213, 3.48, 8.401], [8.146, 2.46, 4.743], [2.011, 7.473, 0.329], [9.442, 6.033, 3.45], [9.27, 10.587, 7.798], [1.359, 10.077, 4.406], [5.49, 2.906, 4.665], [9.348, 0.348, 0.362], [2.952, 5.06, 10.378], [8.19, 8.065, 8.049]], "Sc": [[4.377, 10.206, 2.652]], "Si": [[0.18, 6.357, 3.25], [0.091, 10.546, 5.278], [8.338, 0.966, 4.157], [8.546, 1.529, 1.153], [7.469, 5.062, 7.632], [2.245, 9.068, 0.704], [4.219, 8.395, 9.559], [6.592, 7.967, 7.722], [4.084, 3.694, 4.42], [6.972, 3.566, 4.855], [10.629, 10.536, 10.406], [10.361, 0.929, 7.837], [3.822, 3.759, 9.893], [3.245, 6.401, 0.398], [6.739, 8.236, 2.397], [2.588, 4.254, 7.11], [4.446, 6.413, 3.209], [6.445, 9.608, 4.978], [6.884, 3.763, 10.423], [2.147, 7.374, 7.342], [2.999, 2.388, 1.711]], "Ta": [[1.941, 8.25, 4.099], [0.018, 3.948, 1.033], [7.959, 5.68, 2.203], [10.224, 4.119, 8.173], [9.9, 8.716, 7.808]]}}, "run_times": ["a learned potential's quench at 7 K/ps in LAMMPS, 4 melts to a run, 4 runs (398 to 400 atoms): 3,326 to 3,943 s each on 4 vCPUs (AMD EPYC).", "a learned potential's quench of 6 small cells in LAMMPS (79 atoms): 227 s on 4 vCPUs (AMD EPYC).", "r²SCAN relaxation, 6 runs (79 to 83 atoms): 29 to 148 s each on 16 vCPUs (Intel Xeon).", "r²SCAN single point, 6 runs (79 to 83 atoms): 8 to 18 s each on 16 vCPUs (Intel Xeon).", "HSE06 single point, 6 runs (79 to 83 atoms): 24 to 34 s each on 16 vCPUs (Intel Xeon)."]}